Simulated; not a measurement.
{"material": "amorphous Si₉₄Y₆ oxynitride with 35% N", "family": "silicate, aluminate and oxynitride glasses", "design": {"Al": 0, "Mg": 0, "Sr": 0, "La": 0, "Y": 6, "Sc": 0, "Ta": 0, "Ti": 0, "nitrogen": 35}, "nominal_atomic_percent": {"Si": 35.12, "Y": 2.24, "O": 40.72, "N": 21.92}, "method": "One small cell of this glass, which a learned potential quenched from the melt. r²SCAN in the DFT code relaxed the atoms without spin, in a cell whose volume the potential had set, and HSE06 was run on the result. A gap lies between a cell's highest filled and lowest empty levels at Γ, so tail and defect states count. The formation energy is from the elements' crystals and O₂ and N₂ molecules, with no correction. The quench is many orders of magnitude faster than any real melt's, and the glass has no hydrogen or pores, so a deposited film may be denser or lighter. This composition may crystallise, unmix or lose nitrogen when it is really melted.", "check_against_measurements": "None of these values has been checked against measurements.", "atoms_in_the_cell": {"N": 18, "O": 32, "Si": 28, "Y": 2}, "shows_crystalline_order": false, "formation_energy_ev_per_atom": -2.178, "r2scan_gap_ev": 3.334, "hse06_gap_ev": 4.277, "relaxation": {"converged": true, "steps": 6, "energy_change_ev": -0.136, "largest_force_left_ev_per_angstrom": 0.056}, "structure_from_the_learned_potential": {"cubic_cell_side_angstrom": 10.11, "positions_angstrom": {"N": [[1.318, 6.72, 9.409], [6.0, 0.99, 7.425], [3.58, 6.177, 2.484], [8.325, 9.317, 7.271], [8.172, 0.922, 9.401], [1.609, 0.129, 5.705], [7.174, 4.28, 1.456], [0.442, 0.733, 8.083], [2.62, 0.666, 3.114], [9.592, 3.037, 0.302], [4.966, 2.118, 2.242], [1.707, 8.181, 3.705], [2.066, 8.703, 1.076], [6.09, 7.091, 0.955], [8.739, 5.909, 0.356], [4.72, 3.542, 7.263], [6.114, 7.333, 3.81], [3.085, 1.404, 7.68]], "O": [[9.823, 4.34, 2.525], [3.569, 5.251, 5.117], [4.253, 8.461, 2.414], [3.938, 7.652, 9.675], [8.039, 5.201, 4.15], [6.263, 10.063, 3.609], [7.169, 2.52, 3.611], [5.285, 9.808, 0.538], [0.159, 7.917, 5.903], [8.177, 0.936, 1.909], [3.113, 1.179, 0.569], [3.963, 9.107, 4.799], [2.963, 3.437, 3.36], [3.228, 5.897, 7.535], [8.983, 7.586, 3.608], [2.261, 8.924, 8.219], [6.199, 8.516, 8.614], [6.213, 5.266, 9.182], [7.309, 3.245, 8.007], [5.348, 4.499, 3.365], [1.312, 4.158, 8.22], [0.562, 5.787, 4.456], [9.816, 3.352, 5.068], [5.812, 5.585, 6.695], [0.579, 0.834, 0.968], [7.794, 7.049, 5.856], [9.504, 8.626, 9.644], [6.039, 8.835, 5.994], [5.681, 2.121, 9.834], [9.157, 6.724, 7.959], [8.675, 0.478, 4.461], [4.287, 1.844, 5.105]], "Si": [[9.102, 1.489, 0.7], [0.342, 7.393, 4.362], [1.891, 5.586, 8.322], [9.211, 9.91, 8.618], [9.583, 4.599, 4.107], [6.981, 5.691, 0.44], [6.216, 3.36, 2.582], [6.57, 9.473, 7.335], [4.807, 1.235, 0.778], [7.677, 6.782, 4.28], [8.94, 4.317, 1.155], [6.844, 1.811, 8.708], [6.157, 4.395, 7.819], [2.034, 0.27, 1.53], [5.543, 8.877, 4.478], [3.729, 1.974, 3.529], [4.255, 5.044, 6.544], [9.662, 6.982, 9.482], [4.462, 1.868, 6.823], [1.966, 0.186, 7.351], [2.455, 9.608, 4.435], [5.166, 7.083, 2.409], [7.564, 0.93, 3.425], [3.759, 4.851, 3.556], [8.891, 7.765, 6.749], [2.743, 7.739, 2.401], [2.383, 8.099, 9.606], [5.396, 8.3, 9.994]], "Y": [[1.53, 2.329, 9.299], [9.847, 1.398, 5.864]]}}, "structure_relaxed_by_dft": {"cubic_cell_side_angstrom": 10.11, "positions_angstrom": {"N": [[1.322, 6.691, 9.41], [5.993, 0.975, 7.448], [3.576, 6.196, 2.503], [8.33, 9.297, 7.289], [8.159, 0.892, 9.432], [1.606, 0.134, 5.717], [7.181, 4.258, 1.447], [0.441, 0.736, 8.089], [2.599, 0.669, 3.119], [9.572, 3.021, 0.286], [4.965, 2.099, 2.253], [1.735, 8.195, 3.722], [2.068, 8.697, 1.093], [6.079, 7.071, 0.961], [8.72, 5.887, 0.309], [4.709, 3.528, 7.247], [6.128, 7.352, 3.805], [3.083, 1.375, 7.705]], "O": [[9.853, 4.406, 2.461], [3.605, 5.239, 5.1], [4.274, 8.466, 2.418], [3.924, 7.634, 9.675], [8.074, 5.241, 4.096], [6.261, 10.09, 3.641], [7.152, 2.532, 3.633], [5.271, 9.798, 0.514], [0.18, 7.906, 5.909], [8.174, 0.955, 1.94], [3.099, 1.17, 0.568], [3.972, 9.131, 4.812], [2.947, 3.433, 3.354], [3.216, 5.899, 7.503], [9.0, 7.629, 3.616], [2.226, 8.926, 8.252], [6.187, 8.48, 8.61], [6.16, 5.232, 9.209], [7.296, 3.236, 8.06], [5.338, 4.505, 3.315], [1.305, 4.16, 8.212], [0.592, 5.815, 4.407], [9.86, 3.379, 4.978], [5.809, 5.58, 6.753], [0.57, 0.828, 0.96], [7.811, 7.055, 5.844], [9.549, 8.608, 9.63], [6.046, 8.845, 6.0], [5.674, 2.124, 9.859], [9.191, 6.709, 7.931], [8.667, 0.495, 4.495], [4.246, 1.841, 5.11]], "Si": [[9.088, 1.488, 0.725], [0.356, 7.421, 4.361], [1.894, 5.581, 8.306], [9.211, 9.913, 8.628], [9.615, 4.634, 4.046], [6.966, 5.668, 0.435], [6.222, 3.351, 2.576], [6.577, 9.461, 7.347], [4.8, 1.219, 0.788], [7.701, 6.807, 4.263], [8.946, 4.316, 1.125], [6.835, 1.785, 8.731], [6.131, 4.361, 7.847], [2.02, 0.274, 1.532], [5.548, 8.892, 4.485], [3.723, 1.974, 3.53], [4.272, 5.044, 6.531], [9.654, 6.968, 9.462], [4.439, 1.855, 6.837], [1.953, 0.178, 7.363], [2.456, 9.621, 4.454], [5.171, 7.079, 2.422], [7.566, 0.949, 3.462], [3.752, 4.836, 3.536], [8.904, 7.768, 6.733], [2.765, 7.759, 2.423], [2.374, 8.097, 9.614], [5.381, 8.287, 9.991]], "Y": [[1.517, 2.323, 9.3], [9.873, 1.461, 5.839]]}}, "run_times": ["a learned potential's quench at 7 K/ps in LAMMPS, 4 melts to a run, 4 runs (396 to 399 atoms): 4,353 to 4,503 s each on 4 vCPUs (AMD EPYC).", "a learned potential's quench of 6 small cells in LAMMPS (83 atoms): 278 s on 4 vCPUs (AMD EPYC).", "r²SCAN relaxation, 6 runs (78 to 83 atoms): 14 to 108 s each on 16 vCPUs (AMD EPYC, Intel Xeon).", "r²SCAN single point, 6 runs (78 to 83 atoms): 6 to 10 s each on 16 vCPUs (AMD EPYC, Intel Xeon).", "HSE06 single point, 6 runs (78 to 83 atoms): 11 to 33 s each on 16 vCPUs (AMD EPYC, Intel Xeon)."]}